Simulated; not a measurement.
{"material": "Ia-3 Sc₂O₃(100) on R-3m SrZrN₂(10-14)", "family": "junctions of semiconductors and insulators", "design": {"substrate": "SrZrN2", "film": "Sc2O3", "fit": 1}, "method": "One abrupt interface between two stoichiometric slabs in vacuum, at 0 K, with the film strained to the substrate. Indices are on the axes of each space group's standard setting. Each crystal was relaxed beforehand in r²SCAN+rVV10 in VASP. The learned potential PET-MAD ranked its faces and endings, and with D3 chose the arrangement, and but for magnetic metals and some other magnets set the film's thinning and inner displacements and each slab's far face, which DFT holds as they are. r²SCAN+rVV10 in our DFT code (PAW, 480 eV, dipole correction) relaxed up to 6 Å on each side of the interface, and the same atoms of each slab alone, for up to three pairs of endings. The values are those of the pair with the highest work of separation less the cost of its two cuts, which is the potential's less what the bare slabs gain in DFT. Band edges are those of the unstrained bulk crystals in HSE06, plus any spin–orbit shift from r²SCAN in VASP, lined up by the atoms' potentials in each slab's middle, and followed to the interface along any field there.", "check_against_measurements": {"summary": "The valence offsets were compared with published measurements on 103 pairs, whatever face was measured, and the conduction offsets on 40, many of them derived from measured gaps. They were 0.91 and 0.93 eV off (root mean square). Half of the valence offsets were within 0.38 eV, but 19 missed by over 1 eV, and the worst by 3.9 eV. Sorted afterwards, those with a face that is said to be made neutral by a partly filled plane, or with a warning of a field, did no better than predicting no change, and those with a gap of over 6 eV were about 1.2 eV off. The work and the dipole are unchecked. About a fifth of the library was added after this comparison: most of its magnets, ordered alloys and semimetals, every crystal of over 24 atoms, and those with Pr, Nd or a noble gas.", "properties": {"valence offset": {"bar": "missed, with a mean error in a change of 0.92 eV, against a bar of 0.35 and 1.76 for predicting no change", "least_change_taken_as_resolved": "0.95 eV"}, "conduction offset": {"bar": "missed, with a mean error in a change of 0.70 eV, against a bar of 0.35 and 1.42 for predicting no change", "least_change_taken_as_resolved": "0.95 eV"}}}, "known_limit": "Our DFT code often warns that a k-mesh, which is shifted off Γ, lacks the crystal's symmetry. For 107 bulk crystals with that warning, the HSE06 gaps were within 0.1 eV of VASP's. Its effect on the slabs is untested.", "warnings": ["Only those faces of Sc₂O₃ that have small cells were tried, so it may have one of lower energy.", "Nothing tests how far the two crystals would react in time, or whether this interface could be grown. Other faces, endings or oxygen contents can give very different values."], "caution": "Some of these results are doubtful; see the notes after them.", "substrate": {"formula": "SrZrN2", "space_group": "R-3m", "lattice_lengths_A": [3.37, 3.37, 17.731], "face": "(10-14)", "cells_in_the_ending": 1, "outer_planes_before_relaxing": "SrZrN, N at 0.3 Å, SrZrN at 2.5 Å, N at 2.8 Å", "on_the_relaxed_bare_face": "each element's outermost atom lies at a depth of 0.0 Å for Sr, 0.2 Å for N and 0.4 Å for Zr", "hse06_gap_eV": 1.15, "r2scan_rvv10_gap_without_spin_orbit_coupling_eV": 0.6, "spin_orbit_coupling_included": true, "bare_ionisation_energy_eV": 3.51, "bare_electron_affinity_eV": 2.36}, "film": {"formula": "Sc2O3", "space_group": "Ia-3", "lattice_lengths_A": [9.841, 9.841, 9.841], "face": "(100)", "cells_in_the_ending": 1, "outer_planes_before_relaxing": "O, Sc₂ at 1.2 Å, Sc₂ at 1.5 Å, O₇ at 2.3 Å (the cut goes through a plane of O₈, and leaves it partly filled, with O)", "on_the_relaxed_bare_face": "each element's outermost atom lies at a depth of 0.0 Å for O and 1.2 Å for Sc", "note": "The lattice lengths are the unstrained crystal's, and the bare levels the strained film's.", "hse06_gap_eV": 5.69, "r2scan_rvv10_gap_without_spin_orbit_coupling_eV": 4.42, "spin_orbit_coupling_included": false, "bare_ionisation_energy_eV": 6.23, "bare_electron_affinity_eV": 0.54}, "fit": "1 cell of Sc₂O₃(100) on 4 of SrZrN₂(10-14), with [001] along [4-40-1], in 95.4 Å² and 320 atoms; the film is strained by +1.7% and −3.1% in the plane and +0.7% along its normal", "values": {"valence_offset_eV": -2.68, "conduction_offset_eV": 1.86, "work_of_separation_J_per_m2": 1.8, "shortest_distance_across_A": 2.02, "interface_dipole_eV": 0.03, "alignment": "straddling (type I), with the lower conduction edge in SrZrN₂ and the higher valence edge in SrZrN₂"}, "standard_errors": {"work_of_separation_J_per_m2": 0.09, "valence_offset_eV": 0.2, "conduction_offset_eV": 0.2, "interface_dipole_eV": 0.68}, "definitions": {"valence_offset_eV": "The film's valence edge less the substrate's.", "conduction_offset_eV": "The film's conduction edge less the substrate's.", "work_of_separation_J_per_m2": "The energy to part the interface into two relaxed slabs, with the film still strained.", "shortest_distance_across_A": "The shortest distance between an atom of the substrate and one of the film.", "interface_dipole_eV": "How far joining raises the film's levels against the substrate's, from where a common vacuum level puts them.", "standard_errors": "Rough allowances for tied endings, a field in a slab, charge in r²SCAN's bands or a semimetal's gap on the k-mesh. They aren't statistical, and leave out the method's own error."}, "search": ["the learned potential PET-MAD, with D3's dispersion, relaxed 30 placings of 2 pairs of endings, and has a work of separation of 1.96 J/m² for this one", "SrZrN₂ ends, before relaxing and in one cell of its face, in SrZrN, N at 0.3 Å, SrZrN at 2.5 Å, N at 2.8 Å", "Sc₂O₃ ends, before relaxing and in one cell of its face, in O, Sc₂ at 1.2 Å, Sc₂ at 1.5 Å, O₇ at 2.3 Å (the cut goes through a plane of O₈, and leaves it partly filled, with O)"], "other_endings": ["in the same DFT with Sc₂O₃ ending in O₂, Sc₂ at 1.2 Å, Sc₂ at 1.5 Å, O₆ at 2.3 Å (the cut goes through a plane of O₈, and leaves it partly filled, with O₂), which ranks 0.06 J/m² behind: valence offset −3.07 eV, conduction offset +1.47 eV, dipole +1.39 eV and work of separation 1.63 J/m², with a bare ionisation energy of 7.98 eV for Sc₂O₃ and O–Zr nearest across (its joined cell's furthest atom, of O, moved 2.05 Å; less sure, for a rearranged joined cell and the start of a reaction or of mixing)", "another pair of endings ties with the first, in this ranking or in the potential's alone, so its values could have come first"], "bonding": "shortest distance across 2.02 Å (Sc–N, the film's atom first); contacts within 1.17 times their covalent radii and 0.7 Å of both atoms' shortest: Sc–N 4.2 per nm² at 2.02–2.09 Å, O–Zr 2.1 per nm² at 2.16–2.50 Å, O–Sr 6.3 per nm² at 2.48–2.90 Å", "structure": {"cell_A": [[6.739, 7.076, 0.0], [-6.739, 7.076, 0.0], [0.0, 0.0, 60.48]], "symbols": "N Sr Zr N N Sr Zr N N Sr Zr N N Sr Zr N N Sr Zr N N Sr Zr N N Sr Zr N N Sr Zr N N Sr Zr N N Sr Zr N N Sr Zr N N Sr Zr N N Sr Zr N N Sr Zr N N Sr Zr N N Sr Zr N N Sr Zr N N Sr Zr N N Sr Zr N N Sr Zr N N Sr Zr N N Sr Zr N N Sr Zr N N Sr Zr N N Sr Zr N N Sr Zr N N Sr Zr N N Sr Zr N N Sr Zr N N Sr Zr N N Sr Zr N N Sr Zr N N Sr Zr N N Sr Zr N N Sr Zr N N Sr Zr N N Sr Zr N N Sr Zr N N Sr Zr N N Sr Zr N O Sc Sc Sc Sc O O O O O O O O O O O Sc Sc Sc Sc Sc Sc Sc Sc O O O O O O O O O O O O Sc Sc Sc Sc Sc Sc Sc Sc O O O O O O O O O O O O Sc Sc Sc Sc Sc Sc Sc Sc O O O O O O O O O O O O Sc Sc Sc Sc Sc Sc Sc Sc O O O O O O O O O O O O Sc Sc Sc Sc Sc Sc Sc Sc O O O O O O O O O O O O Sc Sc Sc Sc Sc Sc Sc Sc O O O O O O O O O O O O Sc Sc Sc Sc Sc Sc Sc Sc O O O O O O O O O O O Sc Sc Sc Sc O", "substrate_atoms": 160, "positions_from_the_learned_potential_A": [[-0.01, 8.83, 8.15], [5.05, 6.74, 7.93], [-1.68, 10.27, 8.36], [-0.01, 11.84, 8.37], [-1.69, 10.39, 10.44], [0.0, 8.35, 10.6], [-0.0, 12.0, 10.56], [5.05, 6.38, 10.72], [-0.0, 12.01, 12.85], [-1.68, 10.0, 13.02], [5.05, 6.46, 13.02], [-0.0, 7.98, 13.18], [5.05, 6.54, 15.29], [-0.0, 11.6, 15.45], [-0.0, 8.06, 15.45], [-1.68, 9.59, 15.61], [-0.0, 8.14, 17.73], [5.05, 6.13, 17.89], [-1.68, 9.67, 17.89], [-0.0, 11.19, 18.05], [-1.68, 9.75, 20.17], [-0.0, 7.73, 20.33], [-0.0, 11.27, 20.33], [5.05, 5.72, 20.49], [-0.0, 11.35, 22.6], [-1.68, 9.34, 22.77], [5.05, 5.8, 22.77], [-0.0, 7.32, 22.93], [5.05, 5.88, 25.04], [-0.0, 10.94, 25.2], [-0.0, 7.4, 25.2], [-1.68, 8.93, 25.36], [-0.05, 7.49, 27.44], [5.12, 5.58, 27.83], [-1.66, 8.95, 27.65], [-0.04, 10.55, 27.85], [-1.64, 9.02, 30.09], [-3.55, 7.16, 30.29], [3.21, 3.62, 29.85], [-1.81, 12.04, 30.31], [-3.38, 8.83, 8.15], [1.68, 6.74, 7.93], [1.69, 3.19, 8.36], [3.36, 4.77, 8.37], [1.68, 3.31, 10.44], [-3.37, 8.35, 10.6], [3.37, 4.92, 10.56], [1.68, 6.38, 10.72], [3.37, 4.93, 12.85], [1.68, 2.92, 13.02], [1.68, 6.46, 13.02], [-3.37, 7.98, 13.18], [1.68, 6.54, 15.29], [3.37, 4.52, 15.45], [-3.37, 8.06, 15.45], [1.68, 2.51, 15.61], [-3.37, 8.14, 17.73], [1.68, 6.13, 17.89], [1.68, 2.59, 17.89], [3.37, 4.11, 18.05], [1.68, 2.67, 20.17], [-3.37, 7.73, 20.33], [3.37, 4.2, 20.33], [1.68, 5.72, 20.49], [3.37, 4.28, 22.6], [1.68, 2.26, 22.77], [1.68, 5.8, 22.77], [-3.37, 7.32, 22.93], [1.68, 5.88, 25.04], [3.37, 3.87, 25.2], [-3.37, 7.4, 25.2], [1.68, 1.85, 25.36], [-3.37, 7.49, 27.52], [1.7, 5.56, 27.58], [1.65, 1.83, 27.61], [-3.33, 10.56, 27.79], [1.65, 2.11, 29.82], [0.07, 1.23, 31.84], [0.03, 3.57, 29.74], [1.65, 5.04, 29.94], [3.36, 8.83, 8.15], [-5.05, 6.74, 7.93], [1.69, 10.27, 8.36], [-3.38, 4.77, 8.37], [1.68, 10.39, 10.44], [3.37, 8.35, 10.6], [-3.37, 4.92, 10.56], [-5.06, 6.38, 10.72], [-3.37, 4.93, 12.85], [1.68, 10.0, 13.02], [-5.05, 6.46, 13.02], [3.37, 7.98, 13.18], [-5.05, 6.54, 15.29], [-3.37, 4.52, 15.45], [3.37, 8.06, 15.45], [1.68, 9.59, 15.61], [3.37, 8.14, 17.73], [-5.05, 6.13, 17.89], [1.68, 9.67, 17.89], [-3.37, 4.11, 18.05], [1.68, 9.75, 20.17], [3.37, 7.73, 20.33], [-3.37, 4.2, 20.33], [-5.05, 5.72, 20.49], [-3.37, 4.28, 22.6], [1.68, 9.34, 22.77], [-5.05, 5.8, 22.77], [3.37, 7.32, 22.93], [-5.05, 5.88, 25.04], [-3.37, 3.87, 25.2], [3.37, 7.4, 25.2], [1.68, 8.93, 25.36], [3.38, 7.48, 27.46], [-5.08, 5.51, 27.74], [1.73, 8.95, 27.66], [3.35, 10.5, 27.75], [1.63, 9.02, 29.78], [0.19, 6.97, 30.63], [0.11, 10.55, 29.96], [1.78, 12.01, 30.2], [-0.01, 1.75, 8.15], [-1.68, 6.74, 7.93], [-1.68, 3.19, 8.36], [-0.01, 4.77, 8.37], [-1.69, 3.31, 10.44], [0.0, 1.27, 10.6], [-0.0, 4.92, 10.56], [-1.69, 6.38, 10.72], [-0.0, 4.93, 12.85], [-1.68, 2.92, 13.02], [-1.68, 6.46, 13.02], [-0.0, 0.91, 13.18], [-1.68, 6.54, 15.29], [-0.0, 4.52, 15.45], [-0.0, 0.99, 15.45], [-1.68, 2.51, 15.61], [-0.0, 1.07, 17.73], [-1.68, 6.13, 17.89], [-1.68, 2.59, 17.89], [-0.0, 4.11, 18.05], [-1.68, 2.67, 20.17], [-0.0, 0.66, 20.33], [-0.0, 4.2, 20.33], [-1.68, 5.72, 20.49], [-0.0, 4.28, 22.6], [-1.68, 2.26, 22.77], [-1.68, 5.8, 22.77], [-0.0, 0.25, 22.93], [-1.68, 5.88, 25.04], [-0.0, 3.87, 25.2], [-0.0, 0.33, 25.2], [-1.68, 1.85, 25.36], [0.04, 0.43, 27.37], [-1.71, 5.54, 27.71], [-1.71, 1.86, 27.64], [-0.01, 3.5, 27.71], [-1.64, 2.01, 29.79], [3.46, 7.16, 30.55], [3.42, 10.46, 30.0], [-1.66, 4.97, 30.26], [3.16, 8.4, 52.55], [1.28, 4.91, 51.33], [4.68, 8.23, 51.39], [-5.0, 8.46, 51.05], [1.81, 8.77, 51.16], [-0.25, 1.97, 50.88], [1.71, 10.68, 50.5], [1.93, 6.49, 50.56], [-3.15, 8.36, 50.48], [-0.35, 5.03, 50.42], [5.03, 6.63, 50.35], [-1.62, 10.87, 50.3], [0.15, 8.47, 50.02], [-5.22, 6.89, 49.99], [3.42, 8.7, 49.88], [1.87, 3.36, 50.31], [3.41, 6.71, 49.06], [-0.04, 10.41, 49.33], [-3.38, 7.0, 49.02], [-0.09, 3.3, 49.14], [-2.99, 10.14, 49.26], [3.01, 10.53, 49.0], [6.5, 6.95, 49.02], [0.22, 6.71, 49.14], [0.11, 12.28, 48.14], [-1.52, 6.92, 48.12], [3.25, 4.84, 48.17], [-1.85, 3.21, 48.16], [-3.69, 8.5, 47.8], [0.29, 1.63, 47.91], [1.76, 7.12, 47.81], [1.6, 10.02, 47.76], [0.22, 4.86, 47.79], [-1.5, 10.08, 47.71], [4.9, 7.01, 47.63], [-3.6, 5.22, 47.89], [-1.67, 5.06, 46.99], [-1.69, 12.03, 47.01], [1.45, 11.85, 46.64], [-1.46, 1.75, 46.65], [1.9, 5.29, 46.66], [-1.9, 8.37, 46.65], [1.68, 8.56, 46.31], [-5.06, 8.59, 46.29], [-0.24, 8.75, 45.55], [1.52, 3.52, 45.61], [-4.89, 6.55, 45.61], [3.61, 8.4, 45.55], [3.68, 5.14, 45.48], [-0.32, 12.0, 45.48], [-1.76, 6.47, 45.48], [-1.62, 3.59, 45.48], [-0.09, 1.34, 45.12], [1.51, 6.73, 45.16], [-3.29, 8.73, 45.12], [1.85, 10.41, 45.16], [-3.37, 6.8, 44.18], [-0.0, 3.26, 44.18], [3.37, 6.8, 44.18], [-0.0, 10.34, 44.18], [3.6, 10.07, 44.16], [3.14, 3.53, 44.21], [-0.23, 7.07, 44.16], [0.23, 13.61, 44.21], [0.08, 5.19, 43.25], [5.22, 6.87, 43.21], [-3.46, 4.88, 43.25], [-1.86, 10.27, 43.2], [3.05, 8.47, 42.88], [0.31, 8.68, 42.88], [-4.99, 7.13, 42.88], [1.61, 2.93, 42.88], [0.24, 11.93, 42.81], [-1.53, 3.01, 42.76], [-1.85, 7.06, 42.76], [3.13, 5.21, 42.81], [-1.69, 12.11, 42.03], [-1.69, 5.03, 42.07], [1.46, 4.77, 41.7], [-1.46, 8.84, 41.71], [-4.83, 5.3, 41.7], [4.82, 8.31, 41.71], [-5.06, 8.57, 41.37], [1.68, 8.57, 41.34], [-0.24, 1.67, 40.6], [1.52, 10.6, 40.65], [1.85, 6.55, 40.65], [-3.13, 8.4, 40.6], [-3.06, 5.14, 40.53], [-0.32, 4.93, 40.53], [4.98, 6.47, 40.52], [-1.62, 10.67, 40.53], [-0.09, 8.41, 40.16], [-5.23, 6.73, 40.2], [3.45, 8.73, 40.16], [1.85, 3.34, 40.2], [3.37, 6.8, 39.23], [-0.0, 10.34, 39.23], [-3.37, 6.8, 39.23], [-0.0, 3.26, 39.23], [-3.14, 10.07, 39.2], [3.14, 10.61, 39.25], [6.51, 7.07, 39.2], [0.23, 6.54, 39.25], [0.08, 12.27, 38.29], [-1.52, 6.87, 38.25], [3.28, 4.88, 38.29], [-1.86, 3.19, 38.25], [-3.69, 8.47, 37.93], [0.31, 1.6, 37.93], [1.75, 7.13, 37.93], [1.61, 10.01, 37.93], [0.24, 4.86, 37.86], [-1.53, 10.08, 37.8], [4.89, 7.06, 37.8], [-3.61, 5.21, 37.86], [-1.7, 5.04, 37.09], [-1.68, 12.07, 37.16], [1.48, 11.82, 36.76], [-1.48, 1.79, 36.78], [1.92, 5.27, 36.82], [-1.94, 8.3, 36.77], [1.74, 8.55, 36.43], [-5.06, 8.63, 36.44], [-0.19, 8.68, 35.72], [1.53, 3.55, 35.79], [-4.95, 6.59, 35.8], [3.63, 8.38, 35.46], [3.71, 5.11, 35.62], [-0.3, 11.91, 35.5], [-1.82, 6.51, 35.57], [-1.65, 3.59, 35.62], [-0.12, 1.37, 35.28], [1.57, 6.68, 35.29], [-3.31, 8.74, 35.24], [1.85, 10.35, 35.18], [-3.5, 6.87, 34.3], [0.04, 3.37, 34.32], [3.43, 6.59, 34.38], [0.01, 10.15, 34.35], [3.69, 10.06, 34.19], [2.95, 3.5, 34.23], [-0.18, 6.93, 34.39], [0.13, 13.69, 34.57], [-0.11, 5.26, 33.34], [5.28, 6.78, 33.24], [-3.3, 4.96, 33.71], [-1.95, 10.29, 33.48], [0.15, 8.34, 33.0], [-5.28, 6.65, 33.05], [1.55, 2.67, 33.16], [0.12, 10.97, 32.33], [-1.34, 2.9, 32.98], [-2.33, 7.08, 32.52], [3.11, 5.29, 32.91], [-1.7, 12.05, 32.34], [-1.76, 4.85, 32.36], [-1.56, 8.86, 32.18], [1.86, 11.85, 32.26], [3.06, 10.21, 32.05]], "relaxed_positions_A": [[-0.01, 8.83, 8.15], [5.05, 6.74, 7.93], [-1.68, 10.27, 8.36], [-0.01, 11.84, 8.37], [-1.69, 10.39, 10.44], [0.0, 8.35, 10.6], [-0.0, 12.0, 10.56], [5.05, 6.38, 10.72], [0.0, 12.01, 12.85], [-1.68, 10.0, 13.02], [5.05, 6.46, 13.02], [0.0, 7.98, 13.18], [5.05, 6.54, 15.29], [0.0, 11.6, 15.45], [0.0, 8.06, 15.45], [-1.68, 9.59, 15.61], [0.0, 8.14, 17.73], [5.05, 6.13, 17.89], [-1.68, 9.67, 17.89], [0.0, 11.19, 18.05], [-1.68, 9.75, 20.17], [0.0, 7.73, 20.33], [0.0, 11.27, 20.33], [5.05, 5.72, 20.49], [0.0, 11.35, 22.6], [-1.68, 9.34, 22.77], [5.05, 5.8, 22.77], [0.0, 7.32, 22.93], [5.05, 5.88, 25.04], [0.0, 10.94, 25.2], [0.0, 7.4, 25.2], [-1.68, 8.93, 25.36], [-0.05, 7.5, 27.46], [5.12, 5.59, 27.83], [-1.67, 8.95, 27.61], [-0.03, 10.56, 27.86], [-1.64, 9.05, 30.13], [-3.55, 7.17, 30.3], [3.22, 3.63, 29.84], [-1.84, 12.06, 30.33], [-3.38, 8.83, 8.15], [1.68, 6.74, 7.93], [1.69, 3.19, 8.36], [3.36, 4.77, 8.37], [1.68, 3.31, 10.44], [-3.37, 8.35, 10.6], [3.37, 4.92, 10.56], [1.68, 6.38, 10.72], [3.37, 4.93, 12.85], [1.68, 2.92, 13.02], [1.68, 6.46, 13.02], [-3.37, 7.98, 13.18], [1.68, 6.54, 15.29], [3.37, 4.52, 15.45], [-3.37, 8.06, 15.45], [1.68, 2.51, 15.61], [-3.37, 8.14, 17.73], [1.68, 6.13, 17.89], [1.68, 2.59, 17.89], [3.37, 4.11, 18.05], [1.68, 2.67, 20.17], [-3.37, 7.73, 20.33], [3.37, 4.2, 20.33], [1.68, 5.72, 20.49], [3.37, 4.28, 22.6], [1.68, 2.26, 22.77], [1.68, 5.8, 22.77], [-3.37, 7.32, 22.93], [1.68, 5.88, 25.04], [3.37, 3.87, 25.2], [-3.37, 7.4, 25.2], [1.68, 1.85, 25.36], [-3.37, 7.51, 27.53], [1.7, 5.56, 27.58], [1.65, 1.84, 27.6], [-3.32, 10.56, 27.79], [1.66, 2.11, 29.84], [0.05, 1.21, 31.83], [0.04, 3.57, 29.75], [1.64, 5.03, 29.94], [3.36, 8.83, 8.15], [-5.05, 6.74, 7.93], [1.69, 10.27, 8.36], [-3.38, 4.77, 8.37], [1.68, 10.39, 10.44], [3.37, 8.35, 10.6], [-3.37, 4.92, 10.56], [-5.06, 6.38, 10.72], [-3.37, 4.93, 12.85], [1.68, 10.0, 13.02], [-5.05, 6.46, 13.02], [3.37, 7.98, 13.18], [-5.05, 6.54, 15.29], [-3.37, 4.52, 15.45], [3.37, 8.06, 15.45], [1.68, 9.59, 15.61], [3.37, 8.14, 17.73], [-5.05, 6.13, 17.89], [1.68, 9.67, 17.89], [-3.37, 4.11, 18.05], [1.68, 9.75, 20.17], [3.37, 7.73, 20.33], [-3.37, 4.2, 20.33], [-5.05, 5.72, 20.49], [-3.37, 4.28, 22.6], [1.68, 9.34, 22.77], [-5.05, 5.8, 22.77], [3.37, 7.32, 22.93], [-5.05, 5.88, 25.04], [-3.37, 3.87, 25.2], [3.37, 7.4, 25.2], [1.68, 8.93, 25.36], [3.38, 7.49, 27.48], [-5.08, 5.52, 27.74], [1.72, 8.96, 27.65], [3.35, 10.51, 27.77], [1.63, 9.04, 29.79], [0.16, 6.99, 30.52], [0.1, 10.55, 29.94], [1.78, 12.01, 30.22], [-0.01, 1.75, 8.15], [-1.68, 6.74, 7.93], [-1.68, 3.19, 8.36], [-0.01, 4.77, 8.37], [-1.69, 3.31, 10.44], [0.0, 1.27, 10.6], [-0.0, 4.92, 10.56], [-1.69, 6.38, 10.72], [0.0, 4.93, 12.85], [-1.68, 2.92, 13.02], [-1.68, 6.46, 13.02], [0.0, 0.91, 13.18], [-1.68, 6.54, 15.29], [0.0, 4.52, 15.45], [0.0, 0.99, 15.45], [-1.68, 2.51, 15.61], [0.0, 1.07, 17.73], [-1.68, 6.13, 17.89], [-1.68, 2.59, 17.89], [0.0, 4.11, 18.05], [-1.68, 2.67, 20.17], [0.0, 0.66, 20.33], [0.0, 4.2, 20.33], [-1.68, 5.72, 20.49], [0.0, 4.28, 22.6], [-1.68, 2.26, 22.77], [-1.68, 5.8, 22.77], [0.0, 0.25, 22.93], [-1.68, 5.88, 25.04], [0.0, 3.87, 25.2], [0.0, 0.33, 25.2], [-1.68, 1.85, 25.36], [0.03, 0.44, 27.38], [-1.71, 5.54, 27.69], [-1.7, 1.85, 27.63], [-0.01, 3.49, 27.72], [-1.65, 2.02, 29.8], [3.44, 7.18, 30.5], [3.42, 10.46, 29.98], [-1.67, 4.98, 30.28], [3.15, 8.39, 52.6], [1.27, 4.9, 51.38], [4.67, 8.23, 51.44], [-5.01, 8.46, 51.09], [1.8, 8.76, 51.21], [-0.27, 1.96, 50.93], [1.7, 10.67, 50.54], [1.92, 6.48, 50.6], [-3.16, 8.36, 50.53], [-0.37, 5.02, 50.46], [5.01, 6.62, 50.39], [-1.63, 10.86, 50.35], [0.13, 8.46, 50.07], [-5.23, 6.88, 50.04], [3.4, 8.69, 49.93], [1.86, 3.35, 50.36], [3.4, 6.7, 49.1], [-0.05, 10.41, 49.38], [-3.4, 6.99, 49.07], [-0.1, 3.3, 49.19], [-3.0, 10.14, 49.31], [3.0, 10.52, 49.05], [6.48, 6.94, 49.07], [0.2, 6.7, 49.19], [0.1, 12.27, 48.18], [-1.53, 6.92, 48.17], [3.24, 4.83, 48.22], [-1.86, 3.21, 48.2], [-3.71, 8.49, 47.85], [0.27, 1.62, 47.96], [1.75, 7.12, 47.86], [1.58, 10.02, 47.81], [0.21, 4.85, 47.83], [-1.51, 10.07, 47.75], [4.88, 7.0, 47.68], [-3.61, 5.22, 47.94], [-1.69, 5.05, 47.04], [-1.7, 12.02, 47.05], [1.44, 11.84, 46.69], [-1.48, 1.74, 46.7], [1.88, 5.28, 46.7], [-1.91, 8.36, 46.69], [1.66, 8.56, 46.36], [-5.08, 8.59, 46.34], [-0.26, 8.74, 45.6], [1.5, 3.52, 45.66], [-4.91, 6.54, 45.66], [3.59, 8.39, 45.6], [3.67, 5.13, 45.53], [-0.33, 12.0, 45.53], [-1.77, 6.47, 45.53], [-1.63, 3.59, 45.53], [-0.1, 1.33, 45.16], [1.5, 6.73, 45.21], [-3.3, 8.72, 45.16], [1.84, 10.41, 45.21], [-3.39, 6.8, 44.23], [-0.02, 3.26, 44.23], [3.36, 6.8, 44.23], [-0.01, 10.33, 44.23], [3.58, 10.07, 44.2], [3.12, 3.52, 44.25], [-0.25, 7.06, 44.2], [0.22, 13.61, 44.25], [0.07, 5.18, 43.29], [5.21, 6.87, 43.25], [-3.47, 4.87, 43.3], [-1.87, 10.26, 43.25], [3.04, 8.46, 42.93], [0.3, 8.67, 42.93], [-5.0, 7.13, 42.93], [1.6, 2.93, 42.93], [0.22, 11.93, 42.86], [-1.54, 3.0, 42.8], [-1.86, 7.05, 42.8], [3.12, 5.21, 42.86], [-1.7, 12.1, 42.08], [-1.7, 5.03, 42.12], [1.44, 4.76, 41.75], [-1.47, 8.83, 41.75], [-4.84, 5.29, 41.75], [4.81, 8.3, 41.75], [-5.07, 8.57, 41.42], [1.67, 8.57, 41.38], [-0.26, 1.67, 40.65], [1.5, 10.59, 40.7], [1.83, 6.54, 40.7], [-3.15, 8.39, 40.64], [-3.07, 5.13, 40.57], [-0.33, 4.92, 40.57], [4.97, 6.47, 40.57], [-1.63, 10.67, 40.57], [-0.1, 8.41, 40.21], [-5.24, 6.73, 40.25], [3.44, 8.72, 40.21], [1.84, 3.33, 40.25], [3.35, 6.8, 39.27], [-0.02, 10.33, 39.27], [-3.38, 6.8, 39.28], [-0.01, 3.26, 39.27], [-3.15, 10.07, 39.25], [3.12, 10.6, 39.3], [6.49, 7.06, 39.25], [0.22, 6.53, 39.3], [0.07, 12.26, 38.34], [-1.53, 6.87, 38.3], [3.27, 4.87, 38.34], [-1.87, 3.19, 38.3], [-3.7, 8.46, 37.98], [0.3, 1.6, 37.98], [1.74, 7.13, 37.98], [1.6, 10.01, 37.98], [0.22, 4.85, 37.91], [-1.54, 10.08, 37.85], [4.88, 7.05, 37.85], [-3.62, 5.21, 37.9], [-1.71, 5.03, 37.11], [-1.69, 12.07, 37.19], [1.47, 11.81, 36.78], [-1.5, 1.78, 36.79], [1.9, 5.27, 36.84], [-1.95, 8.29, 36.8], [1.72, 8.54, 36.45], [-5.07, 8.62, 36.46], [-0.21, 8.68, 35.76], [1.52, 3.54, 35.84], [-4.95, 6.58, 35.84], [3.61, 8.37, 35.5], [3.7, 5.12, 35.67], [-0.31, 11.91, 35.55], [-1.82, 6.5, 35.62], [-1.65, 3.58, 35.66], [-0.13, 1.35, 35.33], [1.55, 6.68, 35.33], [-3.31, 8.73, 35.29], [1.84, 10.35, 35.23], [-3.5, 6.86, 34.31], [0.03, 3.36, 34.34], [3.42, 6.58, 34.4], [-0.0, 10.15, 34.37], [3.68, 10.06, 34.18], [2.94, 3.49, 34.26], [-0.2, 6.93, 34.4], [0.13, 13.68, 34.58], [-0.11, 5.23, 33.4], [5.26, 6.76, 33.29], [-3.29, 4.96, 33.76], [-1.97, 10.27, 33.5], [0.18, 8.37, 33.06], [-5.27, 6.66, 33.09], [1.54, 2.62, 33.23], [0.1, 11.02, 32.4], [-1.34, 2.89, 33.01], [-2.28, 7.08, 32.58], [3.08, 5.26, 32.98], [-1.73, 12.05, 32.35], [-1.76, 4.85, 32.37], [-1.53, 8.86, 32.19], [1.86, 11.85, 32.26], [3.06, 10.22, 32.09]], "largest_force_eV_per_A": 0.048}, "notes_on_the_results": {"warnings": ["Sc₂O₃'s bare levels, and so the dipole, are those of its partly filled plane, and may be far from a real surface's. So may the line-up, where the crystals hardly bond.", "The joined cell has rearranged, moving an atom of Sr in SrZrN₂ by 2.1 Å and an atom of O in Sc₂O₃ by 2.5 Å, and another search could end elsewhere.", "The crystals have begun to react or mix, and the values include that. These atoms have lost at least half of their shortest bonds to their own crystal, and are bonded to the other: 1 Sr of SrZrN₂ (from N to O)."]}, "run_times": ["structure search with the learned potential PET-MAD and D3 (320 atoms): 861 s on 16 vCPUs (AMD EPYC).", "r²SCAN+rVV10 potentials and edges of a bulk crystal in our DFT code, 2 runs (4 to 40 atoms): 5 to 10 s each on 16 vCPUs (AMD EPYC, Intel Xeon).", "HSE06 band edges of a bulk crystal in our DFT code (4 atoms): 13 s on 16 vCPUs (AMD EPYC).", "HSE06 band edges of a bulk crystal in our DFT code (40 atoms): 41 s on 60 vCPUs (AMD EPYC).", "r²SCAN+rVV10 relaxation of a slab in our DFT code, 5 runs (160 to 320 atoms): 132 to 2,214 s each on 16 vCPUs (AMD EPYC, Intel Xeon).", "r²SCAN+rVV10 single point of a slab in our DFT code, 5 runs (160 to 320 atoms): 75 to 564 s each on 16 vCPUs (Intel Xeon)."]}